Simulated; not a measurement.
{"property": "wetting of a surface by a metal: the energies of its first pseudomorphic layers", "metal": "Cu", "substrate": "Al(111)", "series": ["Whole layers on Al(111), by the metal", "Whole layers of Cu, by the substrate"], "slab": "The slab was cut from the bulk crystal, and its lowest 2 atoms are held. Its cell has 8 atoms.", "method": "Plane-wave PAW DFT, with a dipole correction, a 17×17 k-mesh and 0.15 eV of Gaussian smearing, from which the energies are extrapolated to none. r²SCAN+rVV10 (cutoff 450 eV) chose the structures. PBEsol (420 eV), rev-vdW-DF2 (420 eV) and RPBE (420 eV) relaxed those again wherever they give a value, with no wider search. Each of these has its own lattice constant. In the DFT code each final energy had a search for lower electronic states with collinear spins, which doesn't try every magnetic order. There is no spin–orbit, zero-point or thermal term, and no vibrations were calculated. The free atom is in each method's lowest state, which needn't be the real atom's.", "search": "Each layer has one atom in the face's smallest cell. It was relaxed from each deep hollow of the best stack so far. Each method then relaxed the best again from a shifted start with no symmetry, while the other places may be saddles. The buried layer began as the first, with its atom and the substrate's top one swapped. The face's smallest cell allows nothing with a longer period, such as a slightly denser or looser layer, a dislocation, a ripple, or an alloy or antiferromagnetic order within a layer, any of which could lie lower. The clean face is unreconstructed too, which favours wetting where the real one reconstructs.", "definitions": "A layer's energy is the best stack's with it less the best without it, for each atom, over the unstrained bulk metal. If the first is negative, a whole layer is lower than large islands on this bare surface, so the metal wets it in equilibrium. If it's positive, this pseudomorphic layer alone doesn't wet.", "known_errors": "This method missed our own mark against measurements. In r²SCAN+rVV10 the first layer's sign gave the observed growth in 29 of 35 pairs, and wrongly said 'wets' in 1 and 'does not wet' in 5, while guessing that metals alone are wetted gets 29. Most of the latter misses are cobalt's. Real growth needn't be in equilibrium, and no nitride or carbide was among those pairs. On twelve of their own faces, metals' layers, which should be zero, were within 0.04 eV of it (about 1% of their cohesive energies). The smallest cell can hold a layer that isn't stable. Growing a stack layer by layer can miss a lower one. ", "layers'_energies_over_the_bulk_metal_eV": {"layer 1": {"r²SCAN+rVV10": 0.26, "PBEsol": 0.23, "rev-vdW-DF2": 0.19, "RPBE": 0.07}, "layer 2": {"r²SCAN+rVV10": 0.2, "PBEsol": 0.2, "rev-vdW-DF2": 0.15, "RPBE": 0.12}, "layer 3": {"r²SCAN+rVV10": 0.2, "PBEsol": 0.21, "rev-vdW-DF2": 0.18, "RPBE": 0.14}}, "agreement_on_the_sign": {"layer 1": "all 4 methods agree", "layer 2": "all 4 methods agree", "layer 3": "all 4 methods agree"}, "first_layer's_change_of_the_surface_energy_J_per_m2": {"r²SCAN+rVV10": 0.59, "PBEsol": 0.52, "rev-vdW-DF2": 0.43, "RPBE": 0.15}, "first_layer's_binding_against_free_atoms_eV": {"r²SCAN+rVV10": 3.88, "PBEsol": 3.85, "rev-vdW-DF2": 3.41, "RPBE": 2.97}, "first_layer_buried_under_the_substrate's_top_layer_over_lying_on_it_eV": {"r²SCAN+rVV10": -0.38, "PBEsol": -0.35, "rev-vdW-DF2": -0.32, "RPBE": -0.23}, "free_atom's_unpaired_electrons": {"r²SCAN+rVV10": 1.0, "PBEsol": 1.0, "rev-vdW-DF2": 1.0, "RPBE": 1.0}, "bulk_metal_cohesive_energy_eV": {"r²SCAN+rVV10": 4.14, "PBEsol": 4.08, "rev-vdW-DF2": 3.6, "RPBE": 3.04}, "in_r²SCAN+rVV10": {"surface_cell_ang": [[2.821, 0.0], [1.41, 2.443]], "bulk_metal": "fcc, with a = 3.561 Å", "principal_strains_of_the_layers_percent": {"against its own fcc (111)": [12.0, 12.0]}, "clean_slab": {"work_function_eV": 4.18}, "with 1 layer": {"neighbours_beneath_from_the_first_layer_up": ["3 Al at 2.51 Å, and straight above Al at a depth of 6.50 Å"], "top_layer's_other_places_over_this_one_eV": {"3 Al at 2.51 Å, and straight above Al at a depth of 4.21 Å": 0.03}, "Hirshfeld_moments_from_the_first_layer_up_muB": [0.0], "top_layer's_d_band_centre_within_-10_to_8_eV_of_the_Fermi_level_eV": -2.8, "work_function_eV": 4.69, "atoms_ang": ["Al 1.410 0.814 2.000", "Al 2.821 1.629 4.303", "Al 0.000 0.000 6.606", "Al 1.410 0.816 8.919", "Al 2.821 1.630 11.231", "Al 0.000 0.002 13.532", "Al 1.410 0.817 15.829", "Al 2.821 1.633 18.128", "Cu 4.232 2.447 20.037"]}, "with 2 layers": {"neighbours_beneath_from_the_first_layer_up": ["3 Al at 2.53 Å, and straight above Al at a depth of 6.53 Å", "3 Cu at 2.46 Å, and straight above Al at a depth of 3.79 Å"], "top_layer's_other_places_over_this_one_eV": {"3 Cu at 2.46 Å, and straight above Al at a depth of 6.10 Å": 0.0}, "Hirshfeld_moments_from_the_first_layer_up_muB": [0.0, 0.0], "top_layer's_d_band_centre_within_-10_to_8_eV_of_the_Fermi_level_eV": -2.31, "work_function_eV": 4.44, "atoms_ang": ["Al 1.410 0.814 2.000", "Al 2.821 1.629 4.303", "Al 0.000 0.001 6.600", "Al 1.410 0.816 8.909", "Al 2.821 1.631 11.206", "Al 0.000 0.002 13.512", "Al 1.410 0.817 15.804", "Al 2.821 1.632 18.108", "Cu 4.232 2.447 20.047", "Cu 7.052 4.076 21.894"]}, "with 3 layers": {"neighbours_beneath_from_the_first_layer_up": ["3 Al at 2.54 Å, and straight above Al at a depth of 6.53 Å", "3 Cu at 2.50 Å, and straight above Al at a depth of 3.84 Å", "2 Cu at 2.44 Å and 1 Cu at 2.45 Å, and straight above Al at a depth of 7.96 Å"], "top_layer's_other_places_over_this_one_eV": {"3 Cu at 2.45 Å, and straight above Cu at a depth of 3.73 Å": 0.02}, "Hirshfeld_moments_from_the_first_layer_up_muB": [0.0, 0.0, 0.0], "top_layer's_d_band_centre_within_-10_to_8_eV_of_the_Fermi_level_eV": -2.26, "work_function_eV": 4.46, "atoms_ang": ["Al 1.410 0.814 2.000", "Al 2.821 1.629 4.303", "Al 0.000 0.000 6.599", "Al 1.410 0.814 8.908", "Al 2.821 1.629 11.213", "Al 0.000 0.000 13.519", "Al 1.410 0.813 15.812", "Al 2.821 1.627 18.107", "Cu 4.232 2.441 20.050", "Cu 7.052 4.070 21.946", "Cu 9.874 5.699 23.769"]}, "with the buried layer": {"top_atoms_ang": ["Al 0.000 0.000 13.506", "Al 1.410 0.816 15.796", "Cu 2.821 1.630 17.785", "Al 4.232 2.444 19.835"]}}, "run_times": ["r²SCAN+rVV10 relaxation of a bulk metal in the DFT code, 2 runs (1 atoms): 7 to 8 s each on 8 vCPUs (AMD EPYC).", "r²SCAN+rVV10 relaxation of a clean slab (8 atoms): 24 s on 16 vCPUs (AMD EPYC).", "r²SCAN+rVV10 relaxation of whole layers, with the search for lower states, in the DFT code, 8 runs (9 to 11 atoms): 53 to 110 s each on 8 vCPUs (AMD EPYC).", "r²SCAN+rVV10 relaxation of whole layers from a shifted start, with no symmetry, in the DFT code, 4 runs (9 to 11 atoms): 21 to 45 s each on 8 vCPUs (AMD EPYC, Intel Xeon).", "PBEsol relaxation of a bulk metal in the DFT code, 2 runs (1 atoms): 5 to 7 s each on 8 vCPUs (AMD EPYC).", "PBEsol relaxation of a clean slab (8 atoms): 3 s on 16 vCPUs (AMD EPYC).", "PBEsol relaxation of whole layers, with the search for lower states, in the DFT code, 4 runs (9 to 11 atoms): 41 to 55 s each on 8 vCPUs (AMD EPYC).", "PBEsol relaxation of whole layers from a shifted start, with no symmetry, in the DFT code, 4 runs (9 to 11 atoms): 15 to 21 s each on 8 vCPUs (AMD EPYC).", "rev-vdW-DF2 relaxation of a bulk metal in the DFT code, 2 runs (1 atoms): 6 to 8 s each on 8 vCPUs (AMD EPYC).", "rev-vdW-DF2 relaxation of a clean slab (8 atoms): 5 s on 16 vCPUs (AMD EPYC).", "rev-vdW-DF2 relaxation of whole layers, with the search for lower states, in the DFT code, 4 runs (9 to 11 atoms): 31 to 45 s each on 8 vCPUs (AMD EPYC).", "rev-vdW-DF2 relaxation of whole layers from a shifted start, with no symmetry, in the DFT code, 4 runs (9 to 11 atoms): 17 to 30 s each on 8 vCPUs (AMD EPYC).", "RPBE relaxation of a bulk metal in the DFT code, 2 runs (1 atoms): 6 s each on 8 vCPUs (AMD EPYC).", "RPBE relaxation of a clean slab (8 atoms): 4 s on 16 vCPUs (AMD EPYC).", "RPBE relaxation of whole layers, with the search for lower states, in the DFT code, 4 runs (9 to 11 atoms): 25 to 57 s each on 8 vCPUs (AMD EPYC).", "RPBE relaxation of whole layers from a shifted start, with no symmetry, in the DFT code, 4 runs (9 to 11 atoms): 17 to 39 s each on 8 vCPUs (AMD EPYC).", "r²SCAN+rVV10 single point of a clean slab, with the search for lower states, in the DFT code (8 atoms): 26 s on 16 vCPUs (AMD EPYC).", "r²SCAN+rVV10 states of a free atom in the DFT code (1 atoms): 31 s on 8 vCPUs (AMD EPYC).", "PBEsol single point of a clean slab, with the search for lower states, in the DFT code (8 atoms): 18 s on 16 vCPUs (AMD EPYC).", "PBEsol states of a free atom in the DFT code (1 atoms): 11 s on 8 vCPUs (AMD EPYC).", "rev-vdW-DF2 single point of a clean slab, with the search for lower states, in the DFT code (8 atoms): 20 s on 16 vCPUs (AMD EPYC).", "rev-vdW-DF2 states of a free atom in the DFT code (1 atoms): 23 s on 8 vCPUs (AMD EPYC).", "RPBE single point of a clean slab, with the search for lower states, in the DFT code (8 atoms): 19 s on 16 vCPUs (AMD EPYC).", "RPBE states of a free atom in the DFT code (1 atoms): 11 s on 8 vCPUs (AMD EPYC)."]}